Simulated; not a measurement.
{"series": "added HBr (1/3 for each (1×1) cell), on bare (10-10) faces of the class: nitride", "what_changes": "the material, and with it the slab's cell and thickness", "about": "These values are gathered from the members' own records, and the series may have further members that aren't given here. A pair of members is compared in the methods that have both. The methods disagree on it if two put it in opposite orders, each by more than any stated margin, and it's otherwise too close to tell if one is within that margin. Signs are counted likewise. A percentage is null where the mean size is within the margin. Agreement between methods doesn't show that they're right.", "quantities": [{"quantity": "the mean energy of HBr(g) → HBr(surface, split or whole), in eV", "methods_and_checks": ["r²SCAN+rVV10, on the lowest structures that a search on learned potentials and DFT's relaxations found. A mean or a change counts from the starting surface. RPBE, rev-vdW-DF2 and HSE06 are single points on the r²SCAN+rVV10 structures and lattice, and of those only rev-vdW-DF2 has dispersion. The cell keeps the untreated lattice, so a modified layer can be strained. Energies have no zero-point, thermal or spin–orbit terms, and none is a barrier. These values haven't been checked against measurements."], "members": [{"member": "bare AlN(10-10), at 2.2 per nm²", "note": "The added atoms lie on the surface, and break none of its back bonds. Still whole: 0 of the 2 HBr.", "r²SCAN+rVV10": -3.72, "RPBE": -3.03, "rev-vdW-DF2": -3.45, "HSE06": -3.47}, {"member": "bare GaN(10-10), at 2.0 per nm²", "note": "The added atoms lie on the surface, and break none of its back bonds. Still whole: 0 of the 2 HBr.", "r²SCAN+rVV10": -3.47, "RPBE": -2.75, "rev-vdW-DF2": -3.19, "HSE06": -3.24}], "agreement": {"margin": 0.03, "all methods": {"on_each_member's_sign": {"agree": 2, "disagree": 0}, "on_each_pair's_order": {"agree": 1, "disagree": 0}}, "RPBE against r²SCAN+rVV10": {"on_each_member's_sign": {"agree": 2, "disagree": 0}, "on_each_pair's_order": {"agree": 1, "disagree": 0}, "mean_difference": 0.705, "mean_absolute_difference_as_percent_of_the_mean_size": 19.6, "mean_absolute_difference_in_changes_between_members_as_percent_of_their_mean_size": 12.0}, "rev-vdW-DF2 against r²SCAN+rVV10": {"on_each_member's_sign": {"agree": 2, "disagree": 0}, "on_each_pair's_order": {"agree": 1, "disagree": 0}, "mean_difference": 0.275, "mean_absolute_difference_as_percent_of_the_mean_size": 7.6, "mean_absolute_difference_in_changes_between_members_as_percent_of_their_mean_size": 4.0}, "HSE06 against r²SCAN+rVV10": {"on_each_member's_sign": {"agree": 2, "disagree": 0}, "on_each_pair's_order": {"agree": 1, "disagree": 0}, "mean_difference": 0.24, "mean_absolute_difference_as_percent_of_the_mean_size": 6.7, "mean_absolute_difference_in_changes_between_members_as_percent_of_their_mean_size": 8.0}}}, {"quantity": "the rise of the vacuum level over the slab's inside, in eV", "methods_and_checks": ["r²SCAN+rVV10, on the lowest structures that a search on learned potentials and DFT's relaxations found. A mean or a change counts from the starting surface. RPBE, rev-vdW-DF2 and HSE06 are single points on the r²SCAN+rVV10 structures and lattice, and of those only rev-vdW-DF2 has dispersion. The cell keeps the untreated lattice, so a modified layer can be strained. Energies have no zero-point, thermal or spin–orbit terms, and none is a barrier. These values haven't been checked against measurements."], "members": [{"member": "bare AlN(10-10), at 2.2 per nm²", "r²SCAN+rVV10": 0.99, "RPBE": 0.98, "rev-vdW-DF2": 0.9, "HSE06": 1.05}, {"member": "bare GaN(10-10), at 2.0 per nm²", "r²SCAN+rVV10": 0.75, "RPBE": 0.77, "rev-vdW-DF2": 0.68, "HSE06": 0.84}], "agreement": {"margin": 0.03, "all methods": {"on_each_member's_sign": {"agree": 2, "disagree": 0}, "on_each_pair's_order": {"agree": 1, "disagree": 0}}, "RPBE against r²SCAN+rVV10": {"on_each_member's_sign": {"agree": 2, "disagree": 0}, "on_each_pair's_order": {"agree": 1, "disagree": 0}, "mean_difference": 0.005, "mean_absolute_difference_as_percent_of_the_mean_size": 1.7, "mean_absolute_difference_in_changes_between_members_as_percent_of_their_mean_size": 12.5}, "rev-vdW-DF2 against r²SCAN+rVV10": {"on_each_member's_sign": {"agree": 2, "disagree": 0}, "on_each_pair's_order": {"agree": 1, "disagree": 0}, "mean_difference": -0.08, "mean_absolute_difference_as_percent_of_the_mean_size": 9.2, "mean_absolute_difference_in_changes_between_members_as_percent_of_their_mean_size": 8.3}, "HSE06 against r²SCAN+rVV10": {"on_each_member's_sign": {"agree": 2, "disagree": 0}, "on_each_pair's_order": {"agree": 1, "disagree": 0}, "mean_difference": 0.075, "mean_absolute_difference_as_percent_of_the_mean_size": 8.6, "mean_absolute_difference_in_changes_between_members_as_percent_of_their_mean_size": 12.5}}}]}